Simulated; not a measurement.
{"property": "nucleation of a metal on a surface: a small cluster, flat against heaped", "metal": "Pd", "atoms": 5, "substrate": "Mo(110)", "series": ["Pd clusters on Mo(110), by the number of atoms", "Clusters of 5 atoms on Mo(110), by the metal", "Clusters of 5 Pd atoms, by the substrate"], "slab": "The slab was cut from the bulk crystal, and its lowest 48 atoms are held. Its cell has 96 atoms.", "method": "Plane-wave PAW DFT, with a dipole correction, a 3×3 k-mesh and 0.15 eV of Gaussian smearing, from which the energies are extrapolated to none. r²SCAN+rVV10 (cutoff 450 eV) chose the structures. RPBE (420 eV) and PBEsol (420 eV) relaxed those again wherever they give a value, with no wider search. Each of these has its own lattice constant. In the DFT code each final energy had a search for lower electronic states with collinear spins, which doesn't try every magnetic order. There is no spin–orbit, zero-point or thermal term, and no vibrations were calculated. The free atom is in each method's lowest state, which needn't be the real atom's.", "search": "The learned potentials PET-MAD-S v1.6.0 and PET-OMat-S v1.0.0 (with D3) relaxed 200 random, grown and altered starts, and any that split or came within 4.3 Å of its periodic image was dropped. r²SCAN+rVV10 at 450 eV on a 2×2 k-mesh shifted off Γ began to relax 15 of their low structures, and went on with 6, of which 3 had the full settings. A potential also chose some of the relaxations' steps, but every structure here ends on DFT's own forces (at most 0.06 eV/Å, or 0.08 in the other relaxed methods).", "definitions": "A cluster is heaped if an atom sits on top of others, or stands over 1.2 Å above one and clearly further from the slab, so an upright one counts. Any other is called flat, and can be tilted, puckered or even three-dimensional. Either may be a saddle. One under which a bond of the slab has parted counts apart, as reacted. Reactions, alloying and defects weren't searched for. But for their difference, the energies are of the lower of flat and heaped, and a positive binding is a gain.", "known_errors": "This method missed our own marks against measurements. In r²SCAN+rVV10, dimers' binding on metals had a median error of 47% (0.09 eV; always guessing the measured median gives 34%), too strong in 6 of 14, with the right sign in 10 of 11 changes over 0.1 eV. Lone atoms' binding, nearly all on metals, had a median error of 26% (0.53 eV; always guessing the measured median gives 15%), too strong in 21 of 26, with the right sign in 48 of 62 changes over 0.1 eV. Whether the flat cluster of six is the lower gave the observed wetting in 50 of 59 pairs, and wrongly said 'wets' in 9 and 'does not wet' in 0, while guessing that metals alone are wetted gets 50. No nitride, silica or passivated face was among these. A search of twice the effort from another seed, on 25 random pairs of this sort, ended over 0.1 eV lower for 8 of 129 structures and as much higher for 1 (by at most 1.2 eV, or 11% of that one's binding against free atoms). It found 6 forms that the first hadn't, and missed 3. With a denser mesh (and a metal one layer thicker) or a wider sheet, the binding per atom of 12 clusters of four against free atoms moved by at most 0.09 eV (2%). Heaped less flat moved by at most 0.11 eV (10% of its mean size), but for one case whose new search missed the lowest heap, by 2.0 eV.", "doubts": ["Bulk Pd is magnetic in r²SCAN+rVV10 and RPBE, which the real metal isn't."], "energies_eV": {"heaped less flat, for the whole cluster (positive if flat is lower)": {"r²SCAN+rVV10": 1.72, "RPBE": 1.66, "PBEsol": 1.65}, "binding per atom, against lone adatoms": {"r²SCAN+rVV10": 0.15, "RPBE": 0.06, "PBEsol": 0.16}, "binding of the last atom, against a lone adatom": {"r²SCAN+rVV10": 0.23, "RPBE": 0.12, "PBEsol": 0.25}, "energy per atom over the bulk metal": {"r²SCAN+rVV10": -0.51, "RPBE": -0.74, "PBEsol": -0.54}, "binding per atom, against free atoms": {"r²SCAN+rVV10": 4.95, "RPBE": 3.83, "PBEsol": 4.98}, "binding against two clusters, of 3 and 2 atoms": {"r²SCAN+rVV10": 0.3, "RPBE": 0.18, "PBEsol": 0.33}}, "agreement_on_the_sign": {"heaped less flat, for the whole cluster (positive if flat is lower)": "all 3 methods agree", "binding per atom, against lone adatoms": "all 3 methods agree"}, "structures_in_r²SCAN+rVV10": {"surface_cell_ang": [[10.89, -7.7], [7.26, 10.27]], "flat": {"shape": "a line", "raised_atoms": 0, "distances_between_neighbours_ang": [2.75, 2.75, 2.78, 2.78], "each_atom's_nearest_in_the_slab_ang": ["Mo 2.54, Mo 2.59, Mo 2.87", "Mo 2.57, Mo 2.58, Mo 2.90, Mo 2.94", "Mo 2.57, Mo 2.57, Mo 2.92, Mo 2.92", "Mo 2.57, Mo 2.58, Mo 2.90, Mo 2.94", "Mo 2.54, Mo 2.59, Mo 2.87"], "heights_over_the_clean_slab's_highest_atom_but_H_ang": [1.97, 2.01, 2.0, 2.01, 1.97], "largest_move_of_a_slab_atom_but_H_ang": 0.15, "bader_charge_e": -2.58, "atoms'_Hirshfeld_moments_muB": [0.0, 0.0, 0.0, 0.0, 0.0], "moment_of_the_cell_muB": 0.0, "work_function_eV": 4.4, "binding_within_the_cluster_lifted_off_and_frozen_eV": 4.5, "binding_of_that_frozen_cluster_to_the_slab_eV": 20.27, "distance_to_its_periodic_image_ang": 7.5, "atoms_from_its_middle_ang": ["Pd -1.81 5.22 -0.02", "Pd -0.93 2.59 0.02", "Pd 0.00 0.00 0.01", "Pd 0.93 -2.59 0.02", "Pd 1.81 -5.22 -0.02"], "nearest_slab_atoms_ang": ["Mo -0.85 6.51 -1.99", "Mo 0.85 -6.51 -1.99", "Mo 0.93 1.42 -1.93", "Mo -0.93 -1.42 -1.93", "Mo 1.85 -1.17 -1.93", "Mo -1.85 1.17 -1.92", "Mo 0.03 3.96 -1.94", "Mo -0.03 -3.96 -1.94", "Mo -2.75 3.74 -1.92", "Mo 2.75 -3.74 -1.92", "Mo 3.61 -6.38 -1.94", "Mo -3.61 6.38 -1.94"]}, "heaped": {"shape": "three-dimensional", "raised_atoms": 1, "distances_between_neighbours_ang": [2.6, 2.6, 2.76, 2.76, 2.8, 2.8, 2.8, 2.8], "each_atom's_nearest_in_the_slab_ang": ["Mo 2.57, Mo 2.57, Mo 2.86", "Mo 2.49, Mo 2.62", "Mo 3.71", "Mo 2.49, Mo 2.62", "Mo 2.57, Mo 2.57, Mo 2.86"], "heights_over_the_clean_slab's_highest_atom_but_H_ang": [2.03, 1.97, 3.81, 1.97, 2.03], "largest_move_of_a_slab_atom_but_H_ang": 0.16, "bader_charge_e": -1.95, "atoms'_Hirshfeld_moments_muB": [0.0, 0.0, 0.0, 0.0, 0.0], "moment_of_the_cell_muB": 0.0, "work_function_eV": 4.56, "binding_within_the_cluster_lifted_off_and_frozen_eV": 9.33, "binding_of_that_frozen_cluster_to_the_slab_eV": 13.72, "distance_to_its_periodic_image_ang": 8.9, "atoms_from_its_middle_ang": ["Pd -1.72 1.22 -0.33", "Pd 1.06 1.50 -0.39", "Pd 0.00 0.00 1.45", "Pd -1.06 -1.50 -0.39", "Pd 1.72 -1.22 -0.33"], "nearest_slab_atoms_ang": ["Mo 1.90 2.69 -2.41", "Mo -1.90 -2.69 -2.41", "Mo -0.84 2.64 -2.29", "Mo 0.84 -2.64 -2.29", "Mo 2.77 0.09 -2.29", "Mo -2.77 -0.09 -2.29", "Mo 0.00 0.00 -2.26", "Mo 3.55 -2.51 -2.29", "Mo -3.55 2.51 -2.29"]}}, "lone_adatom": {"binding_against_the_free_atom_eV": {"r²SCAN+rVV10": 4.81, "RPBE": 3.76, "PBEsol": 4.82}, "in_r²SCAN+rVV10": {"each_atom's_nearest_in_the_slab_ang": ["Mo 2.55, Mo 2.55, Mo 2.91, Mo 2.92"], "heights_over_the_clean_slab's_highest_atom_but_H_ang": [1.95], "largest_move_of_a_slab_atom_but_H_ang": 0.08, "bader_charge_e": -0.55, "atoms'_Hirshfeld_moments_muB": [0.0], "moment_of_the_cell_muB": 0.0, "work_function_eV": 4.62}}, "free_atom's_unpaired_electrons": {"r²SCAN+rVV10": 0.0, "RPBE": 0.0, "PBEsol": 0.0}, "bulk_metal_cohesive_energy_eV": {"r²SCAN+rVV10": 4.44, "RPBE": 3.09, "PBEsol": 4.44}, "clean_slab_in_r²SCAN+rVV10": {"work_function_eV": 4.75}, "other_runs": "Those of the lone adatom, the clean slab and the other references are in this pair's record of two atoms, and each smaller cluster's in its own.", "run_times": ["search for a cluster's structures on the learned potential PET-MAD-S v1.6.0 (101 atoms): 276 s on 8 vCPUs (Intel Xeon).", "search for a cluster's structures on the learned potential PET-OMat-S v1.0.0 (101 atoms): 193 s on 8 vCPUs (Intel Xeon).", "r²SCAN+rVV10 points of a first look at a cluster (first steps chosen on PET-MAD-S v1.6.0, corrected to them), in the DFT code, 8 runs (101 atoms): 160 to 451 s each on 8 vCPUs (AMD EPYC, AMD EPYC 9755, Intel Xeon).", "r²SCAN+rVV10 points of a first look at a cluster (first steps chosen on PET-OMat-S v1.0.0, corrected to them), in the DFT code, 7 runs (101 atoms): 165 to 464 s each on 8 vCPUs (AMD EPYC, AMD EPYC 9755).", "r²SCAN+rVV10 points that relax a cluster (first steps chosen on PET-MAD-S v1.6.0, corrected to them), in the DFT code, 4 runs (101 atoms): 180 to 600 s each on 8 vCPUs (AMD EPYC 9755).", "r²SCAN+rVV10 points that relax a cluster, with the search for lower states (first steps chosen on PET-MAD-S v1.6.0, corrected to them), in the DFT code, 2 runs (101 atoms): 686 to 2,275 s each on 32 vCPUs (Intel Xeon).", "r²SCAN+rVV10 points that relax a cluster, with the search for lower states (first steps chosen on PET-OMat-S v1.0.0, corrected to them), in the DFT code (101 atoms): 1,321 s on 32 vCPUs (AMD EPYC 9755).", "RPBE points that relax a cluster, with the search for lower states (first steps chosen on PET-MAD-S v1.6.0, corrected to them), in the DFT code, 2 runs (101 atoms): 512 to 772 s each on 32 vCPUs (AMD EPYC 9755, Intel Xeon).", "PBEsol points that relax a cluster, with the search for lower states (first steps chosen on PET-MAD-S v1.6.0, corrected to them), in the DFT code, 2 runs (101 atoms): 272 to 501 s each on 32 vCPUs (Intel Xeon).", "r²SCAN+rVV10 single points of a cluster lifted off its slab, with the search for lower states, in the DFT code, 2 runs (5 atoms): 128 to 817 s each on 8 vCPUs (AMD EPYC 9755)."]}